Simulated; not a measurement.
{"formula": "La2Pt9Al", "space_group": "Cmmm", "property": "plasma frequency and Fermi velocity", "method": {"name": "r²SCAN", "program": "The DFT code and BoltzTraP2 26.3.1", "known_error": "In our tests on 28 metals, its plasma frequencies missed the measured ones by 13% in the median and were mostly too high, most of all in the magnets Fe and FeSn, at 1.7 and 2.6 times the measured."}, "notes": ["BoltzTraP2 interpolated the bands from 1099 irreducible k-points. The sums over the Fermi surface are at 300 K, without spin–orbit coupling. The plasma frequency is Drude's, unscreened. All electrons are taken to have one mean free path λ, which isn't calculated. Correlations that make electrons heavier are left out."], "values": {"plasma_frequency_eV": 3.47, "rms_fermi_velocity_1e5_m_per_s": 4.22, "resistivity_times_mean_free_path_1e-16_ohm_m2": 18.3, "lowest_plasma_frequency_eV": 3.3, "highest_plasma_frequency_eV": 3.67, "resistivity_times_mean_free_path_along_best_axis_1e-16_ohm_m2": 16.8, "resistivity_times_mean_free_path_along_worst_axis_1e-16_ohm_m2": 20.6}, "structure": {"cell": {"a": 5.525, "b": 9.125, "c": 8.823}, "sites": [["La", "4k", 0, 0, 0.2363], ["Pt", "2b", 0.5, 0, 0], ["Pt", "4e", 0.25, 0.25, 0], ["Pt", "4f", 0.25, 0.25, 0.5], ["Pt", "8n", 0, 0.3376, 0.2555], ["Al", "2c", 0.5, 0, 0.5]], "relaxed_in": "r²SCAN", "starting_structure": "a guess, made by putting other elements into another crystal's structure, and relaxing or resizing it with learned potentials"}, "ground_state": {"method": "r²SCAN", "program": "dft", "energy_above_hull_meV_per_atom": 0, "magnetic_order": "none"}, "notes_on_the_results": {"notes": ["The plasma frequency is 3.67 eV along c, 3.45 along a and 3.30 along b, with a root mean square of 3.47. On their own k-mesh, these sums have 0.48 states per eV and atom at the Fermi level.", "The resistivity times λ is 16.8 × 10⁻¹⁶ Ω m² along c, 17.9 along a and 20.6 along b, with a harmonic mean of 18.3."]}, "run_times": {"this_property": ["r²SCAN single point with band energies, 8 runs (12 atoms, 180 k-points): from 11 s (bands at 78 k-points) to 38 s (bands at 550 k-points) on 16 vCPUs (AMD EPYC), summing to 3.4 min.", "BoltzTraP2, band interpolation and Boltzmann transport, 4 runs (12 atoms, 8 bands): from 3 s (78 irreducible k-points) to 7 s (1,099 irreducible k-points) on 4 vCPUs (Intel Xeon), summing to 17 s.", "Together these used 55 vCPU-minutes."]}}